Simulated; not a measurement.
{"series": "Clusters of 5 atoms on bare GaAs(110)", "what_changes": "the metal", "about": "These values are gathered from the members' own records, and the series may have further members that aren't given here. A pair of members is compared in the methods that have both. The methods disagree on it if two put it in opposite orders, each by more than any stated margin, and it's otherwise too close to tell if one is within that margin. Signs are counted likewise. A percentage is null where the mean size is within the margin. Agreement between methods doesn't show that they're right.", "quantities": [{"quantity": "heaped less flat, for the whole cluster (positive if flat is lower), in eV", "methods_and_checks": ["Slab DFT in our DFT code, on the lowest flat and heaped clusters that a search with learned potentials and DFT found. Each semilocal method relaxed those, and any hybrid's or VASP's values are single points. A positive binding is a gain. One that breaks or much stretches a bond of the slab counts as reacted, and is used only where no other was found, or where most clusters react. A cluster is heaped if an atom sits on top of others, or stands over 1.2 Å above one and clearly further from the slab, so an upright one counts. Any other is called flat, and can be tilted, puckered or even three-dimensional. Either may be a saddle. This method missed our own marks against measurements. In r²SCAN+rVV10, dimers' binding on metals had a median error of 47% (0.09 eV; always guessing the measured median gives 34%), too strong in 6 of 14, with the right sign in 10 of 11 changes over 0.1 eV. Lone atoms' binding, nearly all on metals, had a median error of 26% (0.53 eV; always guessing the measured median gives 15%), too strong in 21 of 26, with the right sign in 48 of 62 changes over 0.1 eV. Whether the flat cluster of six is the lower gave the observed wetting in 50 of 59 pairs, and wrongly said 'wets' in 9 and 'does not wet' in 0, while guessing that metals alone are wetted gets 50. No nitride, silica or passivated face was among these. The search can miss a form's lowest cluster, and the slab, its mesh or a sheet's cell can be too small. A search of twice the effort from another seed, on 25 random pairs whose surface mostly stays intact, ended over 0.1 eV lower for 8 of 129 structures and as much higher for 1 (by at most 1.2 eV, or 11% of that one's binding against free atoms). It found 6 forms that the first hadn't, and missed 3. With a denser mesh (and a metal one layer thicker) or a wider sheet, the binding per atom of 12 clusters of four against free atoms moved by at most 0.09 eV (2%). Heaped less flat moved by at most 0.11 eV (10% of its mean size), but for one case whose new search missed the lowest heap, by 2.0 eV."], "members": [{"member": "Ag", "note": "Its flat form's atoms differ in height by 1.2 Å, so that form isn't a level layer.", "r²SCAN+rVV10": 0.39, "PBEsol": 0.32, "rev-vdW-DF2": 0.29}, {"member": "Al", "note": "Its flat form's atoms differ in height by 1.4 Å, so that form isn't a level layer. Its own record lists doubts.", "r²SCAN+rVV10": 0.74, "PBEsol": 0.7, "rev-vdW-DF2": 0.68}, {"member": "Au", "note": "Its flat form's atoms differ in height by 0.9 Å, so that form isn't a level layer. Its own record lists doubts.", "r²SCAN+rVV10": 0.46, "PBEsol": 0.26, "rev-vdW-DF2": 0.35}, {"member": "Bi", "note": "Its flat form's atoms differ in height by 1.0 Å, so that form isn't a level layer.", "r²SCAN+rVV10": -0.07, "PBEsol": -0.16, "rev-vdW-DF2": -0.17}, {"member": "Cu", "note": "Its flat form's atoms differ in height by 2.6 Å, so that form isn't a level layer. Its own record lists doubts.", "r²SCAN+rVV10": -0.32, "PBEsol": -0.35, "rev-vdW-DF2": -0.33}, {"member": "Fe", "note": "Its flat form's atoms differ in height by 1.5 Å, so that form isn't a level layer. A reacted structure lies 1.9 eV lower in r²SCAN+rVV10. Its own record lists doubts.", "r²SCAN+rVV10": -0.24, "rev-vdW-DF2": -0.49}, {"member": "In", "note": "Its flat form's atoms differ in height by 1.7 Å, so that form isn't a level layer. Its own record lists doubts.", "r²SCAN+rVV10": -0.29, "PBEsol": -0.23, "rev-vdW-DF2": -0.12}, {"member": "Mg", "note": "Its flat form's atoms differ in height by 1.3 Å, so that form isn't a level layer. Its own record lists doubts.", "r²SCAN+rVV10": 1.47}, {"member": "Mn", "note": "Its flat form's atoms differ in height by 1.6 Å, so that form isn't a level layer. Its own record lists doubts.", "r²SCAN+rVV10": 0.71, "rev-vdW-DF2": 0.44}, {"member": "Nb", "note": "Its flat form's atoms differ in height by 1.5 Å, so that form isn't a level layer. Its heaped form reaches 1.5 Å deeper than the flat one, into the surface or a hollow of it, and so isn't a mound on top. A reacted structure lies 2.0 eV lower in r²SCAN+rVV10. In PBEsol and rev-vdW-DF2 its lone adatom is another, from a wider search. Its own record lists doubts.", "r²SCAN+rVV10": -0.78, "PBEsol": -1.36, "rev-vdW-DF2": -1.31}, {"member": "Re", "note": "Its flat form's atoms differ in height by 1.6 Å, so that form isn't a level layer. A reacted structure lies 4.2 eV lower in r²SCAN+rVV10. Its own record lists doubts.", "r²SCAN+rVV10": -0.79}, {"member": "Sb", "note": "Its flat form's atoms differ in height by 0.9 Å, so that form isn't a level layer.", "r²SCAN+rVV10": -0.12, "PBEsol": -0.2, "rev-vdW-DF2": -0.19}, {"member": "Sn", "note": "Its flat form's atoms differ in height by 1.2 Å, so that form isn't a level layer. Its own record lists doubts.", "r²SCAN+rVV10": 0.24, "PBEsol": 0.18, "rev-vdW-DF2": 0.25}, {"member": "Zn", "note": "Its flat form's atoms differ in height by 1.8 Å, so that form isn't a level layer. Its own record lists doubts.", "r²SCAN+rVV10": 0.13, "PBEsol": 0.08}], "agreement": {"margin": 0.05, "all methods": {"on_each_member's_sign": {"agree": 12, "disagree": 0}, "on_each_pair's_order": {"agree": 55, "disagree": 3, "too_close_to_tell": 6}}, "rev-vdW-DF2 against r²SCAN+rVV10": {"on_each_member's_sign": {"agree": 11, "disagree": 0}, "on_each_pair's_order": {"agree": 47, "disagree": 2, "too_close_to_tell": 6}, "mean_difference": -0.12, "mean_absolute_difference_as_percent_of_the_mean_size": 38.5, "mean_absolute_difference_in_changes_between_members_as_percent_of_their_mean_size": 35.1}, "PBEsol against r²SCAN+rVV10": {"on_each_member's_sign": {"agree": 10, "disagree": 0}, "on_each_pair's_order": {"agree": 41, "disagree": 1, "too_close_to_tell": 3}, "mean_difference": -0.114, "mean_absolute_difference_as_percent_of_the_mean_size": 35.6, "mean_absolute_difference_in_changes_between_members_as_percent_of_their_mean_size": 30.6}}}, {"quantity": "binding per atom, against lone adatoms, in eV", "methods_and_checks": ["Slab DFT in our DFT code, on the lowest flat and heaped clusters that a search with learned potentials and DFT found. Each semilocal method relaxed those, and any hybrid's or VASP's values are single points. A positive binding is a gain. One that breaks or much stretches a bond of the slab counts as reacted, and is used only where no other was found, or where most clusters react. A cluster is heaped if an atom sits on top of others, or stands over 1.2 Å above one and clearly further from the slab, so an upright one counts. Any other is called flat, and can be tilted, puckered or even three-dimensional. Either may be a saddle. This method missed our own marks against measurements. In r²SCAN+rVV10, dimers' binding on metals had a median error of 47% (0.09 eV; always guessing the measured median gives 34%), too strong in 6 of 14, with the right sign in 10 of 11 changes over 0.1 eV. Lone atoms' binding, nearly all on metals, had a median error of 26% (0.53 eV; always guessing the measured median gives 15%), too strong in 21 of 26, with the right sign in 48 of 62 changes over 0.1 eV. Whether the flat cluster of six is the lower gave the observed wetting in 50 of 59 pairs, and wrongly said 'wets' in 9 and 'does not wet' in 0, while guessing that metals alone are wetted gets 50. No nitride, silica or passivated face was among these. The search can miss a form's lowest cluster, and the slab, its mesh or a sheet's cell can be too small. A search of twice the effort from another seed, on 25 random pairs whose surface mostly stays intact, ended over 0.1 eV lower for 8 of 129 structures and as much higher for 1 (by at most 1.2 eV, or 11% of that one's binding against free atoms). It found 6 forms that the first hadn't, and missed 3. With a denser mesh (and a metal one layer thicker) or a wider sheet, the binding per atom of 12 clusters of four against free atoms moved by at most 0.09 eV (2%). Heaped less flat moved by at most 0.11 eV (10% of its mean size), but for one case whose new search missed the lowest heap, by 2.0 eV."], "members": [{"member": "Ag", "note": "Its flat form's atoms differ in height by 1.2 Å, so that form isn't a level layer.", "r²SCAN+rVV10": 0.5, "PBEsol": 0.48, "rev-vdW-DF2": 0.46}, {"member": "Al", "note": "Its flat form's atoms differ in height by 1.4 Å, so that form isn't a level layer. Its own record lists doubts.", "r²SCAN+rVV10": 0.7, "PBEsol": 0.56, "rev-vdW-DF2": 0.6}, {"member": "Au", "note": "Its flat form's atoms differ in height by 0.9 Å, so that form isn't a level layer. Its own record lists doubts.", "r²SCAN+rVV10": 0.58, "PBEsol": 0.54, "rev-vdW-DF2": 0.48}, {"member": "Bi", "note": "Its flat form's atoms differ in height by 1.0 Å, so that form isn't a level layer.", "r²SCAN+rVV10": 0.72, "PBEsol": 0.69, "rev-vdW-DF2": 0.67}, {"member": "Cu", "note": "Its flat form's atoms differ in height by 2.6 Å, so that form isn't a level layer. Its own record lists doubts.", "r²SCAN+rVV10": 0.71, "rev-vdW-DF2": 0.69}, {"member": "Fe", "note": "Its flat form's atoms differ in height by 1.5 Å, so that form isn't a level layer. A reacted structure lies 1.9 eV lower in r²SCAN+rVV10. Its own record lists doubts.", "r²SCAN+rVV10": 0.51}, {"member": "In", "note": "Its flat form's atoms differ in height by 1.7 Å, so that form isn't a level layer. Its own record lists doubts.", "r²SCAN+rVV10": 0.34, "PBEsol": 0.37, "rev-vdW-DF2": 0.29}, {"member": "Mg", "note": "Its flat form's atoms differ in height by 1.3 Å, so that form isn't a level layer. Its own record lists doubts.", "r²SCAN+rVV10": 0.1, "PBEsol": 0.07, "rev-vdW-DF2": 0.04}, {"member": "Mn", "note": "Its flat form's atoms differ in height by 1.6 Å, so that form isn't a level layer. Its own record lists doubts.", "r²SCAN+rVV10": 0.22, "rev-vdW-DF2": 0.29}, {"member": "Nb", "note": "Its flat form's atoms differ in height by 1.5 Å, so that form isn't a level layer. Its heaped form reaches 1.5 Å deeper than the flat one, into the surface or a hollow of it, and so isn't a mound on top. A reacted structure lies 2.0 eV lower in r²SCAN+rVV10. In PBEsol and rev-vdW-DF2 its lone adatom is another, from a wider search. Its own record lists doubts.", "r²SCAN+rVV10": 1.09, "PBEsol": 1.27, "rev-vdW-DF2": 1.1}, {"member": "Pd", "note": "Its flat form's atoms differ in height by 1.9 Å, so that form isn't a level layer. A reacted structure lies 0.7 eV lower in r²SCAN+rVV10. Its own record lists doubts.", "r²SCAN+rVV10": -0.04, "PBEsol": -0.02, "rev-vdW-DF2": -0.02}, {"member": "Re", "note": "Its flat form's atoms differ in height by 1.6 Å, so that form isn't a level layer. A reacted structure lies 4.2 eV lower in r²SCAN+rVV10. Its own record lists doubts.", "r²SCAN+rVV10": 1.41}, {"member": "Sb", "note": "Its flat form's atoms differ in height by 0.9 Å, so that form isn't a level layer.", "r²SCAN+rVV10": 0.84, "PBEsol": 0.79, "rev-vdW-DF2": 0.76}, {"member": "Sn", "note": "Its flat form's atoms differ in height by 1.2 Å, so that form isn't a level layer. Its own record lists doubts.", "r²SCAN+rVV10": 0.46, "PBEsol": 0.4, "rev-vdW-DF2": 0.4}, {"member": "Zn", "note": "Its flat form's atoms differ in height by 1.8 Å, so that form isn't a level layer. Its own record lists doubts.", "r²SCAN+rVV10": 0.05, "PBEsol": 0.03, "rev-vdW-DF2": 0.01}], "agreement": {"margin": 0.04, "all methods": {"on_each_member's_sign": {"agree": 10, "disagree": 0, "too_close_to_tell": 3}, "on_each_pair's_order": {"agree": 68, "disagree": 0, "too_close_to_tell": 10}}, "rev-vdW-DF2 against r²SCAN+rVV10": {"on_each_member's_sign": {"agree": 10, "disagree": 0, "too_close_to_tell": 3}, "on_each_pair's_order": {"agree": 70, "disagree": 0, "too_close_to_tell": 8}, "mean_difference": -0.0385, "mean_absolute_difference_as_percent_of_the_mean_size": 11.0, "mean_absolute_difference_in_changes_between_members_as_percent_of_their_mean_size": 13.9}, "PBEsol against r²SCAN+rVV10": {"on_each_member's_sign": {"agree": 9, "disagree": 0, "too_close_to_tell": 2}, "on_each_pair's_order": {"agree": 50, "disagree": 0, "too_close_to_tell": 5}, "mean_difference": -0.0145, "mean_absolute_difference_as_percent_of_the_mean_size": 11.4, "mean_absolute_difference_in_changes_between_members_as_percent_of_their_mean_size": 19.3}}}, {"quantity": "energy per atom over the bulk metal, in eV", "methods_and_checks": ["Slab DFT in our DFT code, on the lowest flat and heaped clusters that a search with learned potentials and DFT found. Each semilocal method relaxed those, and any hybrid's or VASP's values are single points. A positive binding is a gain. One that breaks or much stretches a bond of the slab counts as reacted, and is used only where no other was found, or where most clusters react. A cluster is heaped if an atom sits on top of others, or stands over 1.2 Å above one and clearly further from the slab, so an upright one counts. Any other is called flat, and can be tilted, puckered or even three-dimensional. Either may be a saddle. This method missed our own marks against measurements. In r²SCAN+rVV10, dimers' binding on metals had a median error of 47% (0.09 eV; always guessing the measured median gives 34%), too strong in 6 of 14, with the right sign in 10 of 11 changes over 0.1 eV. Lone atoms' binding, nearly all on metals, had a median error of 26% (0.53 eV; always guessing the measured median gives 15%), too strong in 21 of 26, with the right sign in 48 of 62 changes over 0.1 eV. Whether the flat cluster of six is the lower gave the observed wetting in 50 of 59 pairs, and wrongly said 'wets' in 9 and 'does not wet' in 0, while guessing that metals alone are wetted gets 50. No nitride, silica or passivated face was among these. The search can miss a form's lowest cluster, and the slab, its mesh or a sheet's cell can be too small. A search of twice the effort from another seed, on 25 random pairs whose surface mostly stays intact, ended over 0.1 eV lower for 8 of 129 structures and as much higher for 1 (by at most 1.2 eV, or 11% of that one's binding against free atoms). It found 6 forms that the first hadn't, and missed 3. With a denser mesh (and a metal one layer thicker) or a wider sheet, the binding per atom of 12 clusters of four against free atoms moved by at most 0.09 eV (2%). Heaped less flat moved by at most 0.11 eV (10% of its mean size), but for one case whose new search missed the lowest heap, by 2.0 eV."], "members": [{"member": "Ag", "note": "Its flat form's atoms differ in height by 1.2 Å, so that form isn't a level layer.", "r²SCAN+rVV10": 0.8, "PBEsol": 0.73, "rev-vdW-DF2": 0.7}, {"member": "Al", "note": "Its flat form's atoms differ in height by 1.4 Å, so that form isn't a level layer. Its own record lists doubts.", "r²SCAN+rVV10": 0.73, "PBEsol": 0.73, "rev-vdW-DF2": 0.59}, {"member": "Au", "note": "Its flat form's atoms differ in height by 0.9 Å, so that form isn't a level layer. Its own record lists doubts.", "r²SCAN+rVV10": 0.77, "PBEsol": 0.69, "rev-vdW-DF2": 0.64}, {"member": "Cu", "note": "Its flat form's atoms differ in height by 2.6 Å, so that form isn't a level layer. Its own record lists doubts.", "r²SCAN+rVV10": 0.96, "PBEsol": 0.83, "rev-vdW-DF2": 0.82}, {"member": "Fe", "note": "Its flat form's atoms differ in height by 1.5 Å, so that form isn't a level layer. A reacted structure lies 1.9 eV lower in r²SCAN+rVV10. Its own record lists doubts.", "r²SCAN+rVV10": 1.57, "PBEsol": 1.6, "rev-vdW-DF2": 1.55}, {"member": "Mg", "note": "Its flat form's atoms differ in height by 1.3 Å, so that form isn't a level layer. Its own record lists doubts.", "r²SCAN+rVV10": 0.09, "PBEsol": 0.12, "rev-vdW-DF2": 0.04}, {"member": "Nb", "note": "Its flat form's atoms differ in height by 1.5 Å, so that form isn't a level layer. Its heaped form reaches 1.5 Å deeper than the flat one, into the surface or a hollow of it, and so isn't a mound on top. A reacted structure lies 2.0 eV lower in r²SCAN+rVV10. In PBEsol and rev-vdW-DF2 its lone adatom is another, from a wider search. Its own record lists doubts.", "r²SCAN+rVV10": 1.4, "PBEsol": 1.26, "rev-vdW-DF2": 1.3}, {"member": "Pd", "note": "Its flat form's atoms differ in height by 1.9 Å, so that form isn't a level layer. A reacted structure lies 0.7 eV lower in r²SCAN+rVV10. Its own record lists doubts.", "r²SCAN+rVV10": 0.55, "PBEsol": 0.31, "rev-vdW-DF2": 0.46}, {"member": "Re", "note": "Its flat form's atoms differ in height by 1.6 Å, so that form isn't a level layer. A reacted structure lies 4.2 eV lower in r²SCAN+rVV10. Its own record lists doubts.", "r²SCAN+rVV10": 2.73}, {"member": "Zn", "note": "Its flat form's atoms differ in height by 1.8 Å, so that form isn't a level layer. Its own record lists doubts.", "r²SCAN+rVV10": 0.62, "PBEsol": 0.58, "rev-vdW-DF2": 0.42}], "agreement": {"margin": 0.04, "all methods": {"on_each_member's_sign": {"agree": 8, "disagree": 0, "too_close_to_tell": 1}, "on_each_pair's_order": {"agree": 32, "disagree": 0, "too_close_to_tell": 4}}, "PBEsol against r²SCAN+rVV10": {"on_each_member's_sign": {"agree": 9, "disagree": 0}, "on_each_pair's_order": {"agree": 33, "disagree": 0, "too_close_to_tell": 3}, "mean_difference": -0.0711, "mean_absolute_difference_as_percent_of_the_mean_size": 10.1, "mean_absolute_difference_in_changes_between_members_as_percent_of_their_mean_size": 20.5}, "rev-vdW-DF2 against r²SCAN+rVV10": {"on_each_member's_sign": {"agree": 8, "disagree": 0, "too_close_to_tell": 1}, "on_each_pair's_order": {"agree": 33, "disagree": 0, "too_close_to_tell": 3}, "mean_difference": -0.108, "mean_absolute_difference_as_percent_of_the_mean_size": 13.0, "mean_absolute_difference_in_changes_between_members_as_percent_of_their_mean_size": 12.1}}}]}